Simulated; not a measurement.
{"property": "nucleation of a metal on a surface: a small cluster, flat against heaped", "metal": "Ru", "atoms": 5, "substrate": "α-cristobalite SiO₂(101) with 4.9 F per nm²", "series": ["Ru clusters on α-cristobalite SiO₂(101) with 4.9 F per nm², by the number of atoms", "Clusters of 5 atoms on α-cristobalite SiO₂(101) with 4.9 F per nm², by the metal", "Clusters of 5 Ru atoms, by the substrate"], "slab": "The slab was cut from the bulk crystal, with two sheets of tetrahedra. Its lowest layers are held at the bulk's places, and their cut bonds are capped with H. Its top was annealed with the learned potential PET-MAD-S 1.6, and r²SCAN+rVV10 then chose among several forms. Its cell has 104 atoms.", "method": "Plane-wave PAW DFT, with a dipole correction, a 2×2 k-mesh and 0.03 eV of Gaussian smearing, from which the energies are extrapolated to none. r²SCAN+rVV10 (cutoff 570 eV) chose the structures. PBEsol (510 eV) and rev-vdW-DF2 (510 eV) relaxed those again wherever they give a value, with no wider search. All are on r²SCAN+rVV10's lattice. In the DFT code each final energy had a search for lower electronic states with collinear spins, which doesn't try every magnetic order. There is no spin–orbit, zero-point or thermal term, and no vibrations were calculated. The free atom is in each method's lowest state, which needn't be the real atom's.", "search": "The learned potentials PET-MAD-S v1.6.0 and PET-OMat-S v1.0.0 (with D3) and a third one relaxed 502 random, grown and altered starts, and any that split or came within 4.3 Å of its periodic image was dropped. r²SCAN+rVV10 at 450 eV on a 1×1 k-mesh shifted off Γ began to relax 17 of their low structures, and went on with 6, of which 2 had the full settings. A potential also chose some of the relaxations' steps, but every structure here ends on DFT's own forces (at most 0.06 eV/Å, or 0.08 in the other relaxed methods).", "definitions": "A cluster is heaped if an atom sits on top of others, or stands over 1.2 Å above one and clearly further from the slab, so an upright one counts. Any other is called flat, and can be tilted, puckered or even three-dimensional. Either may be a saddle. One under which a bond of the slab has parted counts apart, as reacted. Reactions, alloying and defects weren't searched for. But for their difference, the energies are of the lower of flat and heaped, and a positive binding is a gain.", "known_errors": "This method missed our own marks against measurements. In r²SCAN+rVV10, dimers' binding on metals had a median error of 47% (0.09 eV; always guessing the measured median gives 34%), too strong in 6 of 14, with the right sign in 10 of 11 changes over 0.1 eV. Lone atoms' binding, nearly all on metals, had a median error of 26% (0.53 eV; always guessing the measured median gives 15%), too strong in 21 of 26, with the right sign in 48 of 62 changes over 0.1 eV. Whether the flat cluster of six is the lower gave the observed wetting in 50 of 59 pairs, and wrongly said 'wets' in 9 and 'does not wet' in 0, while guessing that metals alone are wetted gets 50. No nitride, silica or passivated face was among these. A search of twice the effort from another seed, on 25 random pairs of this sort, ended over 0.1 eV lower for 8 of 129 structures and as much higher for 1 (by at most 1.2 eV, or 11% of that one's binding against free atoms). It found 6 forms that the first hadn't, and missed 3. With a denser mesh (and a metal one layer thicker) or a wider sheet, the binding per atom of 12 clusters of four against free atoms moved by at most 0.09 eV (2%). Heaped less flat moved by at most 0.11 eV (10% of its mean size), but for one case whose new search missed the lowest heap, by 2.0 eV.", "doubts": ["Some of these results are doubtful; see the notes after them."], "energies_eV": {"binding per atom, against lone adatoms": {"r²SCAN+rVV10": 2.78}, "binding of the last atom, against a lone adatom": {"r²SCAN+rVV10": 4.24}, "energy per atom over the bulk metal": {"r²SCAN+rVV10": 3.37, "PBEsol": 3.42, "rev-vdW-DF2": 3.25}, "binding per atom, against free atoms": {"r²SCAN+rVV10": 3.3, "PBEsol": 4.35, "rev-vdW-DF2": 3.91}, "binding against two clusters, of 3 and 2 atoms": {"r²SCAN+rVV10": 5.36, "PBEsol": 6.97, "rev-vdW-DF2": 6.22}}, "forms_not_found": {"flat": "Of the flat structures that r²SCAN+rVV10 followed, 2 became heaped."}, "reacted_over_the_lowest_intact_in_r²SCAN+rVV10_eV": -0.62, "structures_in_r²SCAN+rVV10": {"surface_cell_ang": [[12.86, 0.0], [-2.05, 12.69]], "heaped": {"shape": "three-dimensional", "raised_atoms": 2, "distances_between_neighbours_ang": [2.24, 2.24, 2.3, 2.3, 2.44, 2.44, 2.46, 2.48, 3.18, 3.24], "each_atom's_nearest_in_the_slab_ang": ["O 2.13, Si 2.32", "Si 3.90", "F 2.23", "F 4.39", "F 2.41"], "heights_over_the_clean_slab's_highest_atom_but_H_ang": [0.54, 2.61, 1.26, 3.26, 1.25], "largest_move_of_a_slab_atom_but_H_ang": 1.51, "bader_charge_e": 0.39, "atoms'_Hirshfeld_moments_muB": [0.0, 0.7, 0.0, 0.0, -0.6], "moment_of_the_cell_muB": 0.0, "highest_filled_and_lowest_empty_level_on_the_mesh_from_the_vacuum_eV": [-4.03, -3.21], "binding_within_the_cluster_lifted_off_and_frozen_eV": 14.37, "binding_of_that_frozen_cluster_to_the_slab_eV": 2.12, "distance_to_its_periodic_image_ang": 10.5, "atoms_from_its_middle_ang": ["Ru 0.42 1.04 -1.24", "Ru -0.56 1.29 0.82", "Ru -1.25 -0.62 -0.53", "Ru 0.22 -0.71 1.47", "Ru 1.16 -1.02 -0.53"], "nearest_slab_atoms_ang": ["O 0.43 1.95 -3.17", "F -2.30 -0.23 -2.45", "Si -1.05 0.84 -3.02", "F 2.60 -2.52 -1.74", "F -1.10 -3.35 -2.22", "O 1.64 -1.23 -3.71"]}, "reacted": {"shape": "three-dimensional", "distances_between_neighbours_ang": [2.25, 2.26, 2.29, 2.34, 2.45, 2.49, 2.49, 2.54, 3.2, 3.26], "each_atom's_nearest_in_the_slab_ang": ["O 2.35, Si 2.47", "Si 2.33", "F 1.87", "F 3.74", "O 2.39"], "heights_over_the_clean_slab's_highest_atom_but_H_ang": [0.22, 0.21, 2.02, 2.37, 0.5], "slab_bonds_parted": {"F–Si": 1}, "largest_move_of_a_slab_atom_but_H_ang": 4.08, "bader_charge_e": 0.75, "atoms'_Hirshfeld_moments_muB": [-0.5, 0.0, 0.5, 1.2, 0.7], "moment_of_the_cell_muB": 2.0, "highest_filled_and_lowest_empty_level_on_the_mesh_from_the_vacuum_eV": [-4.63, -4.02], "distance_to_its_periodic_image_ang": 10.2, "atoms_from_its_middle_ang": ["Ru 0.78 -1.00 -0.84", "Ru 0.07 1.44 -0.85", "Ru 1.20 0.61 0.96", "Ru -0.48 -0.86 1.31", "Ru -1.56 -0.20 -0.57"], "nearest_slab_atoms_ang": ["F 2.48 1.28 2.15", "Si 0.66 0.42 -2.86", "O 1.66 -0.97 -3.02", "O -3.02 -0.12 -2.46", "O 0.60 -3.27 -2.42", "Si 1.53 -2.49 -3.51", "F 0.66 4.56 -1.10", "Si -2.12 0.65 -3.61", "O -2.03 2.22 -3.19", "F -4.57 -1.49 -1.03", "O -0.67 0.02 -3.82", "O 1.49 1.39 -3.94"]}}, "lone_adatom": {"binding_against_the_free_atom_eV": {"r²SCAN+rVV10": 0.52}, "in_r²SCAN+rVV10": {"each_atom's_nearest_in_the_slab_ang": ["F 2.11, O 2.20, Si 2.29"], "heights_over_the_clean_slab's_highest_atom_but_H_ang": [-0.45], "largest_move_of_a_slab_atom_but_H_ang": 0.85, "bader_charge_e": 0.16, "atoms'_Hirshfeld_moments_muB": [1.9], "moment_of_the_cell_muB": 2.0, "highest_filled_and_lowest_empty_level_on_the_mesh_from_the_vacuum_eV": [-5.41, -3.8]}}, "free_atom's_unpaired_electrons": {"r²SCAN+rVV10": 4.0, "PBEsol": 4.0, "rev-vdW-DF2": 4.0, "HSE06+D3(BJ)": 4.0}, "bulk_metal_cohesive_energy_eV": {"r²SCAN+rVV10": 6.67, "PBEsol": 7.77, "rev-vdW-DF2": 7.16}, "clean_slab_in_r²SCAN+rVV10": {"band_edges_from_the_vacuum_on_a_2x2_mesh_through_Gamma_eV": [-9.39, -2.32]}, "other_runs": "Those of the lone adatom, the clean slab and the other references are in this pair's record of two atoms, and each smaller cluster's in its own.", "notes_on_the_results": {"doubts": ["With 2, 3, 4 and 5 Ru a reacted structure lies lower in r²SCAN+rVV10, so the intact ones that the energies use are only metastable.", "The program questioned the state or energy of the heaped cluster of 4 in r²SCAN+rVV10 (unconfirmed_state) and the heaped cluster in r²SCAN+rVV10 (unconfirmed_state)."]}, "run_times": ["relaxations with a learned potential, and not DFT, 4 runs (109 atoms): 2 to 35 s each on one shared H100.", "search for a cluster's structures on the learned potential PET-MAD-S v1.6.0 (109 atoms): 1,100 s on 8 vCPUs (AMD EPYC).", "search for a cluster's structures on the learned potential PET-OMat-S v1.0.0 (109 atoms): 924 s on 8 vCPUs (AMD EPYC).", "r²SCAN+rVV10 points of a first look at a cluster (first steps chosen on PET-MAD-S v1.6.0, corrected to them), in the DFT code, 7 runs (109 atoms): 523 to 866 s each on 8 vCPUs (AMD EPYC).", "r²SCAN+rVV10 points of a first look at a cluster (first steps chosen on PET-OMat-S v1.0.0, corrected to them), in the DFT code, 5 runs (109 atoms): 479 to 805 s each on 8 vCPUs (AMD EPYC).", "r²SCAN+rVV10 points of a first look at a cluster, in the DFT code, 5 runs (109 atoms): 375 to 828 s each on 8 vCPUs (AMD EPYC, Intel Xeon).", "r²SCAN+rVV10 points that relax a cluster (first steps chosen on PET-MAD-S v1.6.0, corrected to them), in the DFT code (109 atoms): 991 s on 8 vCPUs (AMD EPYC).", "r²SCAN+rVV10 points that relax a cluster, in the DFT code, 4 runs (109 atoms): 282 to 2,349 s each on 8 vCPUs (AMD EPYC).", "r²SCAN+rVV10 points that relax a cluster (first steps chosen on PET-OMat-S v1.0.0, corrected to them), in the DFT code (109 atoms): 389 s on 8 vCPUs (AMD EPYC).", "r²SCAN+rVV10 points that relax a cluster, with the search for lower states, in the DFT code, 2 runs (109 atoms): 1,189 to 1,616 s each on 16 vCPUs (Intel Xeon).", "PBEsol points that relax a cluster, with the search for lower states, in the DFT code (109 atoms): 1,166 s on 16 vCPUs (Intel Xeon).", "rev-vdW-DF2 points that relax a cluster, with the search for lower states, in the DFT code (109 atoms): 263 s on 16 vCPUs (AMD EPYC).", "r²SCAN+rVV10 single points of a cluster lifted off its slab, with the search for lower states, in the DFT code (5 atoms): 1,388 s on 8 vCPUs (Intel Xeon)."]}